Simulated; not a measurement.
{"property": "local vibrational modes of a defect", "host": "β-Ga₂O₃", "formula": "Ga2O3", "defect": "C on a site of O paired with Li on a site of Ga", "symbol": "C_O–Li_Ga", "charge": "+2", "space_group_of_the_host": "C2/m", "series": ["Local modes of C on a site of O paired with another defect, in β-Ga₂O₃", "Local modes of C_O–Li_Ga in β-Ga₂O₃, by charge", "Local modes of C_O–Li_Ga(+2) across hosts"], "method": "Every value is calculated by DFT, and not measured, in the plane-wave PAW program VASP 6.6.1, and is in the meta-GGA r²SCAN unless it's under another method's name. The cell has 80 sites, on the lattice of r²SCAN in our DFT code, with one mean-value k-point, a cutoff of 500 eV and the PAW files C_GW_new, Ga_d_GW, Li_sv_GW and O_GW_new. Its charge has a uniform background, and its forces no correction for that. Each run began with a rough one in PBEsol, from neutral atoms, whose mismatch in charge can set off a BRMIX warning there. The form and spin that it starts from were the lowest at this charge in HSE06, in a search of many sites, shapes and spins in our DFT code, on an earlier build, in which this charge is stable for some Fermi levels. That leaves out states whose carrier spreads into the host's bands. Such a search misses a lower form in about 4% of cases. r²SCAN relaxed that start, and moved each light atom (C#1 and Li#2) by ±0.02 Å along three axes. The other force constants began as the perfect supercell's in r²SCAN, with guessed springs for new bonds. Those that a local mode needs were then calculated, by further moves along it, until at least 95% of it lay along calculated moves. That analysis is by our own code. To compare methods, the screened hybrid HSE06 and the GGAs PBEsol and RPBE were each set to relax the defect in that cell, and to move it there along the highest of those modes, up to three (only the highest of a degenerate set), allowing for a small change in their shape. All keep that one lattice. Each method's own would change its values. There is no dispersion term, spin–orbit coupling, temperature or zero-point expansion of the lattice.", "lab_check": "For modes of heavier atoms, r²SCAN passed a check against 45 measured lines in semiconductors, with none in an oxide. It found no mode for one. Its harmonic values of the rest were 2.0% off on average and 9% at worst, and its changes between defects in one host were 8% off, with the right sign in 269 of the 270 that were over 3%. HSE06 was about 2% off, and PBEsol and RPBE 3 to 4% too low. Over both H and heavier atoms, 45 isotope shifts were 4.6% off. Most of the measured lines were read in abstracts, reviews and tables, and no mode in a gap of the host's bands was among them.", "known_error": "In 95 defects in oxides, nitrides and other crystals with wide gaps, a cell of about twice this size changed local modes by 0.5% on average and 2.6% at most, but for one that relaxed otherwise. A 2×2×2 k-mesh changed those of about 120 defects by 0.2% on average and 3% at most. Harder PAW files at 950 eV changed 115 defects' modes by 0.5% on average and 7% at most. Moving every atom changed three defects' by at most 0.2%. A mode near a band's edge can count as local in one cell and not in another, and one can be missed if it's weakly localised, above all in a gap, or if it lies mostly on a displaced neighbour. Under 1,000 cm⁻¹ HSE06's values, which come from its forces, are now and then rough. ", "definitions": "A local mode here lies outside the perfect crystal's phonon bands (over 1% above their top, or in a gap and 2.5% clear of them), and has at least 30% of its kinetic energy on the light atoms and their neighbours. The defect's other atoms may have modes of their own, which are given apart, and only where they were calculated and lie over 2% above the bands. The point group is that of the atoms within about 3 Å of the defect, to 0.05 Å. Modes that it makes degenerate are given as one, at their mean, since the cell's shape and its k-points can split them, and can lower the point group too. Wavenumbers are harmonic unless they're called anharmonic, and are for each element's commonest isotope. Whether a mode shows in infrared absorption or Raman scattering isn't calculated. A light atom's force constants and own wavenumbers are with every other atom held, along its three principal axes, and aren't lines of a spectrum. Its quartiles are those of the wavenumbers among which its kinetic energy along that axis is shared once all atoms move. Inside the host's bands these are rough, since they rest mostly on the perfect crystal's force constants, and are no sharp lines. A small v is a vacancy.", "notes": ["In the search r²SCAN preferred a somewhat different structure, so in r²SCAN this one may be metastable."], "structure_in_r²SCAN": {"shape": "One O lies between the sites, with 1 C at 1.30 Å, 1 Ga at 1.99 Å, 1 O at 2.19 Å and 1 Li at 2.21 Å. One C lies between the sites, with 2 O at 1.28 to 1.30 Å, 1 Ga at 2.12 Å and 1 Li at 2.37 Å. One Li lies 0.75 Å from a 6-fold site of Ga, with 4 O at 1.81 to 2.21 Å and 1 C at 2.37 Å. A 3-fold site of O is empty, 1.82 Å from the O, 1.51 Å from the C and 2.46 Å from the Li. A 4-fold site of O is empty, 1.16 Å from the O, 2.33 Å from the C and 2.29 Å from the Li. The two empty sites are 2.84 Å apart. Of the host's other atoms, these have drawn apart: Ga–O from 1.94 to 2.74 Å.", "point_group": "C1", "atoms_Å": {"C#1": "0.000 0.000 0.000", "Li#2": "-1.237 0.097 2.017", "O#3": "-0.276 1.244 -0.141", "O#4": "0.705 -0.309 1.048", "O#5": "-2.661 0.097 0.907", "O#6": "-0.935 1.748 2.844", "O#7": "-0.949 -1.571 2.847", "Ga#8": "-0.843 -1.232 -1.504"}, "largest_force_left_eV/Å": 0.01}, "electrons_in_r²SCAN": {"net_spin_μB": 0, "least_gap_within_one_spin_at_the_k_point_eV": 3.78, "energies_of_other_net_spins_above_it_unrelaxed_eV": {"2 μB": 3.6}}, "top_of_the_host's_phonon_bands_in_r²SCAN": "809 cm⁻¹, from the force constants of a perfect cell of 170 sites. Those lack the long-range field of the longest longitudinal optical waves, which may lie higher, or in a gap. Without that field a gap among the optical bands can also close, and a mode in it then isn't listed.", "local_modes": [{"r²SCAN_wavenumber_cm⁻¹": 1349, "degeneracy": 1, "lies": "67% above the host's phonon bands", "motion": "It mainly stretches O#3–C#1.", "shares_of_its_kinetic_energy": {"C#1": 0.66, "O#3": 0.29, "O#4": 0.04}, "moves_for_a_longest_of_1": {"C#1": "0.36 -0.87 0.33", "O#3": "-0.12 0.55 -0.06", "O#4": "-0.10 0.08 -0.17"}, "changes_of_bonds_with_those_moves": {"C#1–O#3": 1.53, "C#1–O#4": -0.88, "C#1–Ga#8": -0.13}, "isotopes_in_r²SCAN": [{"change": "¹³C in place of ¹²C at C#1", "wavenumber_cm⁻¹": 1314, "shift_cm⁻¹": -34.7}, {"change": "¹⁸O in place of ¹⁶O at O#3", "wavenumber_cm⁻¹": 1330, "shift_cm⁻¹": -18.7}], "by_method_cm⁻¹": {"r²SCAN": 1349, "HSE06": 1417, "PBEsol": 1353, "RPBE": 1313}, "methods'_range_as_%_of_their_mean": 7.7}, {"r²SCAN_wavenumber_cm⁻¹": 1282, "degeneracy": 1, "lies": "58% above the host's phonon bands", "motion": "It mainly stretches O#4–C#1.", "shares_of_its_kinetic_energy": {"C#1": 0.59, "O#4": 0.3, "O#3": 0.1}, "moves_for_a_longest_of_1": {"C#1": "-0.50 -0.39 -0.77", "O#3": "-0.04 0.36 0.01", "O#4": "0.34 -0.10 0.50"}, "changes_of_bonds_with_those_moves": {"C#1–O#3": 0.54, "C#1–O#4": 1.42, "C#1–Ga#8": -1.0, "C#1–Li#2": 0.44, "Li#2–O#4": 0.14}, "isotopes_in_r²SCAN": [{"change": "¹³C in place of ¹²C at C#1", "wavenumber_cm⁻¹": 1252, "shift_cm⁻¹": -29.3}, {"change": "¹⁸O in place of ¹⁶O at O#4", "wavenumber_cm⁻¹": 1260, "shift_cm⁻¹": -21.8}], "by_method_cm⁻¹": {"r²SCAN": 1282, "HSE06": 1343, "PBEsol": 1264, "RPBE": 1237}, "methods'_range_as_%_of_their_mean": 8.3}, {"r²SCAN_wavenumber_cm⁻¹": 828, "degeneracy": 1, "lies": "2% above the host's phonon bands, but so near them that the longest longitudinal optical waves, which the cell lacks, may reach it", "shares_of_its_kinetic_energy": {"O#3": 0.46, "O#4": 0.28, "C#1": 0.15}, "moves_for_a_longest_of_1": {"C#1": "0.18 0.48 0.44", "Li#2": "0.10 0.09 -0.04", "O#3": "-0.49 0.34 -0.80", "O#4": "0.31 -0.63 0.35", "O#5": "-0.05 -0.07 -0.02", "O#6": "-0.05 -0.02 0.04"}, "changes_of_bonds_with_those_moves": {"C#1–O#3": 0.15, "C#1–O#4": 0.26, "C#1–Ga#8": 0.69, "C#1–Li#2": -0.38, "Li#2–O#5": 0.11, "Li#2–O#4": 0.15}, "isotopes_in_r²SCAN": [{"change": "¹³C in place of ¹²C at C#1", "wavenumber_cm⁻¹": 823, "shift_cm⁻¹": -5.1}], "by_method_cm⁻¹": {"r²SCAN": 828, "HSE06": 846, "PBEsol": 797, "RPBE": 796}, "methods'_range_as_%_of_their_mean": 6.1}], "light_atoms_in_r²SCAN": [{"atom": "C#1", "neighbours_Å": {"O#3": 1.282, "O#4": 1.3, "Ga#8": 2.12, "Li#2": 2.368}, "principal_axes": [{"axis": "-0.49 0.67 -0.55", "force_constant_eV/Å²": 56.2, "own_wavenumber_cm⁻¹": 1129, "quartiles_cm⁻¹": [340, 1350, 1350]}, {"axis": "-0.32 -0.73 -0.60", "force_constant_eV/Å²": 47.4, "own_wavenumber_cm⁻¹": 1037, "quartiles_cm⁻¹": [470, 1280, 1280]}, {"axis": "0.81 0.12 -0.58", "force_constant_eV/Å²": 11.1, "own_wavenumber_cm⁻¹": 501, "quartiles_cm⁻¹": [390, 570, 600]}]}, {"atom": "Li#2", "neighbours_Å": {"O#5": 1.806, "O#6": 1.871, "O#7": 1.885, "O#4": 2.208, "C#1": 2.368}, "principal_axes": [{"axis": "0.58 0.31 0.75", "force_constant_eV/Å²": 8.76, "own_wavenumber_cm⁻¹": 583, "quartiles_cm⁻¹": [470, 600, 680]}, {"axis": "-0.22 0.95 -0.22", "force_constant_eV/Å²": 7.78, "own_wavenumber_cm⁻¹": 549, "quartiles_cm⁻¹": [470, 580, 610]}, {"axis": "0.78 0.04 -0.63", "force_constant_eV/Å²": 2.84, "own_wavenumber_cm⁻¹": 332, "quartiles_cm⁻¹": [250, 330, 370]}]}], "bonds_by_method_Å": {"mean from C#1 to O#3 and O#4": {"r²SCAN": 1.291, "HSE06": 1.282, "PBEsol": 1.294, "RPBE": 1.303}, "mean from Li#2 to O#5 and O#6": {"r²SCAN": 1.838, "HSE06": 1.844, "PBEsol": 1.841, "RPBE": 1.825}}, "host_crystal": {"primitive_cell_Å": ["0.0000 3.0398 0.0000", "-1.3888 0.0000 5.6410", "6.1283 -1.5199 0.0022"], "supercell_matrices": {"80 sites": [[-1, 1, -1], [2, 0, -1], [-3, -1, -1]]}}, "run_times": ["r²SCAN relaxation, force constants and local modes, in VASP, in the small cell (80 atoms): 6,099 s on 16 vCPUs (AMD EPYC).", "HSE06 relaxation and displacements, in VASP, in the small cell (80 atoms): 5,450 s on 32 vCPUs (Intel Xeon).", "PBEsol relaxation and displacements, in VASP, in the small cell (80 atoms): 543 s on 16 vCPUs (AMD EPYC).", "RPBE relaxation and displacements, in VASP, in the small cell (80 atoms): 1,009 s on 16 vCPUs (AMD EPYC).", "r²SCAN single point at another spin, in VASP, in the small cell (80 atoms): 240 s on 16 vCPUs (AMD EPYC)."]}